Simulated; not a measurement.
{"series": "Reactions with (CH3)3CNH2 in the gas: protolysis, by its H–(CH3)3CNH, at a precursor's CH2CHCH2", "what_changes": "the precursor, which may be a fragment of one or the product of its earlier exchanges, and may never have been made", "about": "These values are gathered from the members' own records, and the series may have further members that aren't given here. A pair of members is compared in the methods that have both. The methods disagree on it if two put it in opposite orders, each by more than any stated margin, and it's otherwise too close to tell if one is within that margin. Signs are counted likewise. A percentage is null where the mean size is within the margin. Agreement between methods doesn't show that they're right.", "quantities": [{"quantity": "the reaction's enthalpy at 298 K, in kJ/mol", "methods_and_checks": ["Single points in def2-TZVPD in PySCF, on ωB97X-D3(BJ) structures (or in a few cases ωB97X-V's) that the learned potential OrbMol-v2 proposed, with harmonic thermal terms. Each is one reaction of free molecules in the gas, which was listed by rule, and the pair may react faster in another way. Against measurements on small molecules, ωB97M-V missed three of our five marks. Its reaction enthalpies are off by 7 kJ/mol on average (8%) in 27 cases with no transition metal, which passed, and by 20 (24%) in 14 with one, which missed. Its 16 rates of abstraction are off threefold on average, which passed. Its 12 other rates are off twentyfold, and their changes between like cases by 106%, which missed. The worst are its only two of transition metals: Ti(NMe2)4 with NH3 is ten million times too slow, for no known reason, and Fe(CO)4 with H2, which changes spin, 20,000 times too fast. Its 20 activation energies are off by 7 kJ/mol (42%), which missed. In that order CCSD(T), which lacks that Ti case, is off by 6%, 16%, elevenfold, eightfold and 21%. Four more cases have no calculated rate. Nearly all the rates are of silanes and germanes, and none is of Mo, W, Ru, Rh or Ir, nor of an exchange between centres, a silylation, an addition to an oxo or a transfer of O."], "members": [{"member": "Co(CH2CHCH2)(CO)3 + (CH3)3CNH2 → Co((CH3)3CNH)(CO)3 + CH3CHCH2 (Co((CH3)3CNH)(CO)3 as a triplet)", "note": "Its own record has doubts.", "ωB97M-V": 51.0, "PW6B95-D3(BJ)": 49.7, "PBE0-D3(BJ)": 57.8, "r²SCAN-D4": 93.1}, {"member": "Mo(CH2CHCH2)Cp(CO)2 + (CH3)3CNH2 → Mo((CH3)3CNH)Cp(CO)2 + CH3CHCH2 (Cp is cyclopentadienyl, C5H5)", "ωB97M-V": 45.3, "PW6B95-D3(BJ)": 45.5, "PBE0-D3(BJ)": 51.9, "r²SCAN-D4": 37.4}, {"member": "Ni(CH2CHCH2)Cp + (CH3)3CNH2 → Ni((CH3)3CNH)Cp + CH3CHCH2 (Cp is cyclopentadienyl, C5H5) (Ni((CH3)3CNH)Cp as a triplet)", "note": "Its own record has doubts.", "ωB97M-V": 37.3, "PW6B95-D3(BJ)": 34.9, "PBE0-D3(BJ)": 36.7, "r²SCAN-D4": 69.2}, {"member": "Rh(CH2CHCH2)3 + (CH3)3CNH2 → Rh((CH3)3CNH)(CH2CHCH2)2 + CH3CHCH2", "ωB97M-V": 84.2, "PW6B95-D3(BJ)": 77.9, "PBE0-D3(BJ)": 81.7, "r²SCAN-D4": 71.2}], "agreement": {"margin": 4.0, "all methods": {"on_each_member's_sign": {"agree": 4, "disagree": 0}, "on_each_pair's_order": {"agree": 3, "disagree": 2, "too_close_to_tell": 1}}, "PW6B95-D3(BJ) against ωB97M-V": {"on_each_member's_sign": {"agree": 4, "disagree": 0}, "on_each_pair's_order": {"agree": 6, "disagree": 0}, "mean_difference": -2.45, "mean_absolute_difference_as_percent_of_the_mean_size": 4.7, "mean_absolute_difference_in_changes_between_members_as_percent_of_their_mean_size": 14.1}, "PBE0-D3(BJ) against ωB97M-V": {"on_each_member's_sign": {"agree": 4, "disagree": 0}, "on_each_pair's_order": {"agree": 6, "disagree": 0}, "mean_difference": 2.58, "mean_absolute_difference_as_percent_of_the_mean_size": 7.6, "mean_absolute_difference_in_changes_between_members_as_percent_of_their_mean_size": 24.0}, "r²SCAN-D4 against ωB97M-V": {"on_each_member's_sign": {"agree": 4, "disagree": 0}, "on_each_pair's_order": {"agree": 3, "disagree": 2, "too_close_to_tell": 1}, "mean_difference": 13.3, "mean_absolute_difference_as_percent_of_the_mean_size": 43.6, "mean_absolute_difference_in_changes_between_members_as_percent_of_their_mean_size": 140.1}}}, {"quantity": "the enthalpy of the fastest path's highest saddle over the free reactants at 298 K, in kJ/mol", "methods_and_checks": ["Single points in def2-TZVPD in PySCF, on ωB97X-D3(BJ) structures (or in a few cases ωB97X-V's) that the learned potential OrbMol-v2 proposed, with harmonic thermal terms. Each is one reaction of free molecules in the gas, which was listed by rule, and the pair may react faster in another way. Against measurements on small molecules, ωB97M-V missed three of our five marks. Its reaction enthalpies are off by 7 kJ/mol on average (8%) in 27 cases with no transition metal, which passed, and by 20 (24%) in 14 with one, which missed. Its 16 rates of abstraction are off threefold on average, which passed. Its 12 other rates are off twentyfold, and their changes between like cases by 106%, which missed. The worst are its only two of transition metals: Ti(NMe2)4 with NH3 is ten million times too slow, for no known reason, and Fe(CO)4 with H2, which changes spin, 20,000 times too fast. Its 20 activation energies are off by 7 kJ/mol (42%), which missed. In that order CCSD(T), which lacks that Ti case, is off by 6%, 16%, elevenfold, eightfold and 21%. Four more cases have no calculated rate. Nearly all the rates are of silanes and germanes, and none is of Mo, W, Ru, Rh or Ir, nor of an exchange between centres, a silylation, an addition to an oxo or a transfer of O."], "members": [{"member": "Co(CH2CHCH2)(CO)3 + (CH3)3CNH2 → Co((CH3)3CNH)(CO)3 + CH3CHCH2 (Co((CH3)3CNH)(CO)3 as a triplet)", "note": "Its own record has doubts.", "ωB97M-V": 130.8, "PW6B95-D3(BJ)": 127.4, "PBE0-D3(BJ)": 123.8, "r²SCAN-D4": 163.0}, {"member": "Mo(CH2CHCH2)Cp(CO)2 + (CH3)3CNH2 → Mo((CH3)3CNH)Cp(CO)2 + CH3CHCH2 (Cp is cyclopentadienyl, C5H5)", "ωB97M-V": 131.1, "PW6B95-D3(BJ)": 126.4, "PBE0-D3(BJ)": 115.3, "r²SCAN-D4": 97.2}, {"member": "Ni(CH2CHCH2)Cp + (CH3)3CNH2 → Ni((CH3)3CNH)Cp + CH3CHCH2 (Cp is cyclopentadienyl, C5H5) (Ni((CH3)3CNH)Cp as a triplet)", "note": "Its own record has doubts.", "ωB97M-V": 88.6, "PW6B95-D3(BJ)": 88.5, "PBE0-D3(BJ)": 72.8, "r²SCAN-D4": 99.7}, {"member": "Rh(CH2CHCH2)3 + (CH3)3CNH2 → Rh((CH3)3CNH)(CH2CHCH2)2 + CH3CHCH2", "ωB97M-V": 87.9, "PW6B95-D3(BJ)": 82.0, "PBE0-D3(BJ)": 74.3, "r²SCAN-D4": 62.3}], "agreement": {"margin": 4.0, "all methods": {"on_each_member's_sign": {"agree": 4, "disagree": 0}, "on_each_pair's_order": {"agree": 3, "disagree": 0, "too_close_to_tell": 3}}, "PW6B95-D3(BJ) against ωB97M-V": {"on_each_member's_sign": {"agree": 4, "disagree": 0}, "on_each_pair's_order": {"agree": 4, "disagree": 0, "too_close_to_tell": 2}, "mean_difference": -3.52, "mean_absolute_difference_as_percent_of_the_mean_size": 3.2, "mean_absolute_difference_in_changes_between_members_as_percent_of_their_mean_size": 10.9}, "PBE0-D3(BJ) against ωB97M-V": {"on_each_member's_sign": {"agree": 4, "disagree": 0}, "on_each_pair's_order": {"agree": 4, "disagree": 0, "too_close_to_tell": 2}, "mean_difference": -13.1, "mean_absolute_difference_as_percent_of_the_mean_size": 11.9, "mean_absolute_difference_in_changes_between_members_as_percent_of_their_mean_size": 16.6}, "r²SCAN-D4 against ωB97M-V": {"on_each_member's_sign": {"agree": 4, "disagree": 0}, "on_each_pair's_order": {"agree": 3, "disagree": 0, "too_close_to_tell": 3}, "mean_difference": -4.05, "mean_absolute_difference_as_percent_of_the_mean_size": 23.4, "mean_absolute_difference_in_changes_between_members_as_percent_of_their_mean_size": 136.8}}}]}